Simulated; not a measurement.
{"material": "Fm-3m TiN(100) on R3m InSe(0001)", "family": "metals on semiconductors and insulators", "design": {"substrate": "InSe R3m", "film": "TiN", "fit": 1}, "method": "One abrupt interface between two stoichiometric slabs in vacuum, at 0 K, with the film strained to the substrate. Indices are on the axes of each space group's standard setting. Each crystal was relaxed beforehand in r²SCAN+rVV10 in VASP. The learned potential PET-MAD ranked its faces and endings, and with D3 chose the arrangement, and but for magnetic metals and some other magnets set the film's thinning and inner displacements and each slab's far face, which DFT holds as they are. r²SCAN+rVV10 in our DFT code (PAW, 480 eV, dipole correction) relaxed up to 6 Å on each side of the interface, and the same atoms of each slab alone, for up to three pairs of endings. The values are those of the pair with the highest work of separation less the cost of its two cuts, which is the potential's less what the bare slabs gain in DFT. Band edges are those of the unstrained bulk crystals in HSE06, plus any spin–orbit shift from r²SCAN in VASP, lined up by the atoms' potentials in each slab's middle, and followed to the interface along any field there.", "check_against_measurements": {"summary": "The barriers were compared with published measurements on 249 pairs, whatever face was measured and with a pair's two barriers related by its measured gap, and were 0.45 eV off for electrons and 0.53 for holes (root mean square), with the largest misses on wide gaps. Their differences between two substrates under one metal beat predicting none, though for electrons only narrowly without the gaps of over 5 eV, but those between two metals on one substrate didn't: they were 0.44 eV off against 0.38, though 70% of those measured at 0.2 eV or more had the right sign. The works were compared with those of 62 pairs, mostly from liquid drops on ceramics or glass and then raised by 28% (the median by which the solid metals' calculated surface energies exceed their liquids' measured surface tensions), and were 0.76 J/m² too high on average, most of all on nitrides, SiC and diamond, and their differences were worse than predicting none (1.04 against 0.54 J/m²). The dipole is unchecked. Where two metals' barriers were calculated to differ by 0.65 eV or more, the measured difference was typically a third of that, so a ranking of metals is the calculation's, and may not hold in real contacts. The 25 electron barriers that were calculated at 0.6 eV or less, with 1.5 eV or more for holes, were 0.5 eV too low on average. About a fifth of the library was added after this comparison: most of its magnets, ordered alloys and semimetals, every crystal of over 24 atoms, and those with Pr, Nd or a noble gas. Eleven electron barriers with those metals, seven of them Cr's, were then 0.77 eV off, or 0.43 without Cr on BN, which was 2.2 eV too low. Three more were stopped unfinished.", "properties": {"electron barrier": {"bar": "missed, with an error in a change of substrate of 0.63 eV, against a bar of 0.40 and 1.31 for predicting no change", "least_change_taken_as_resolved": "0.65 eV"}, "hole barrier": {"bar": "missed, with an error in a change of substrate of 0.80 eV, against a bar of 0.40 and 1.71 for predicting no change", "least_change_taken_as_resolved": "0.8 eV"}}, "failed": {"a barrier's change between two metals on one substrate": "an error of 0.44 eV, against a bar of 0.40 and 0.38 for predicting no change", "work of separation": "an error in a change of 1.04 J/m², against a bar of 0.45 and 0.54 for predicting no change"}}, "known_limit": "Against measurements of liquid metals on crystals with a gap, this method's works of separation did worse than predicting no change. They are those of ideal, clean faces, and can be many times the measured ones, above all on diamond, SiC and nitrides. Our DFT code often warns that a k-mesh, which is shifted off Γ, lacks the crystal's symmetry. For 107 bulk crystals with that warning, the HSE06 gaps were within 0.1 eV of VASP's. Its effect on the slabs is untested.", "warnings": ["Nothing tests how far the two crystals would react in time, or whether this interface could be grown. Other faces, endings or oxygen contents can give very different values."], "caution": "Some of these results are doubtful; see the notes after them.", "substrate": {"formula": "InSe", "space_group": "R3m", "lattice_lengths_A": [4.022, 4.022, 25.297], "face": "(0001)", "cells_in_the_ending": 1, "outer_planes_before_relaxing": "Se, In at 1.3 Å", "on_the_relaxed_bare_face": "each element's outermost atom lies at a depth of 0.0 Å for Se and 1.3 Å for In", "hse06_gap_eV": 1.12, "r2scan_rvv10_gap_without_spin_orbit_coupling_eV": 0.8, "spin_orbit_coupling_included": true, "bare_ionisation_energy_eV": 5.68, "bare_electron_affinity_eV": 4.55}, "film": {"formula": "TiN", "space_group": "Fm-3m", "lattice_lengths_A": [4.233, 4.233, 4.233], "face": "(100)", "cells_in_the_ending": 1, "outer_planes_before_relaxing": "TiN, TiN at 2.1 Å", "on_the_relaxed_bare_face": "each element's outermost atom lies at a depth of 0.0 Å for N and 0.2 Å for Ti", "note": "The lattice lengths are the unstrained crystal's, and the bare levels the strained film's.", "bare_work_function_eV": 2.74}, "fit": "5 cells of TiN(100) on 3 of InSe(0001), with [001] along [1-210], in 42.0 Å² and 96 atoms; the film is strained by −1.2% and −5.0% in the plane and +1.3% along its normal", "values": {"electron_barrier_eV": -0.48, "hole_barrier_eV": 1.6, "work_of_separation_J_per_m2": 0.52, "shortest_distance_across_A": 3.03, "interface_dipole_eV": -1.33}, "standard_errors": {"electron_barrier_eV": 0.48, "hole_barrier_eV": 0.48, "interface_dipole_eV": 0.48}, "definitions": {"electron_barrier_eV": "The substrate's conduction edge less the Fermi level.", "hole_barrier_eV": "The Fermi level less the substrate's valence edge.", "work_of_separation_J_per_m2": "The energy to part the interface into two relaxed slabs, with the film still strained.", "shortest_distance_across_A": "The shortest distance between an atom of the substrate and one of the film.", "interface_dipole_eV": "How far joining raises the film's levels against the substrate's, from where a common vacuum level puts them.", "standard_errors": "Rough allowances for tied endings, a field in a slab, charge in r²SCAN's bands or a semimetal's gap on the k-mesh. They aren't statistical, and leave out the method's own error."}, "search": ["the learned potential PET-MAD, with D3's dispersion, relaxed 32 placings, and has a work of separation of 0.69 J/m² for this one", "InSe ends, before relaxing and in one cell of its face, in Se, In at 1.3 Å", "TiN ends, before relaxing and in one cell of its face, in TiN, TiN at 2.1 Å"], "other_endings": [], "bonding": "shortest distance across 3.03 Å (Ti–Se, the film's atom first); contacts within 1.17 times their covalent radii and 0.7 Å of both atoms' shortest: Ti–Se 4.8 per nm² at 3.03–3.14 Å", "structure": {"cell_A": [[4.022, 0.0, 0.0], [-2.011, 10.449, 0.0], [0.0, 0.0, 50.4]], "symbols": "Se In In Se Se In In Se Se In In Se Se In In Se Se In In Se Se In In Se Se In In Se Se In In Se Se In In Se Ti N Ti N Ti N Ti N Ti N Ti N Ti N Ti N Ti N Ti N Ti N Ti N Ti N Ti N Ti N Ti N Ti N Ti N Ti N Ti N Ti N Ti N Ti N Ti N Ti N Ti N Ti N Ti N Ti N Ti N", "substrate_atoms": 36, "positions_from_the_learned_potential_A": [[2.02, 3.49, 7.19], [0.0, 2.33, 8.46], [-0.0, 2.32, 11.26], [4.02, 0.0, 12.53], [-0.0, 2.32, 15.63], [2.01, 1.16, 16.9], [2.01, 1.16, 19.69], [0.0, 2.32, 20.96], [2.01, 1.16, 24.06], [2.01, 10.44, 25.31], [2.05, 3.51, 28.13], [2.04, 1.17, 29.39], [0.0, 6.97, 7.19], [2.02, 5.81, 8.46], [2.01, 5.81, 11.26], [2.01, 3.48, 12.53], [2.01, 5.81, 15.63], [0.0, 4.64, 16.9], [0.0, 4.64, 19.69], [2.01, 5.81, 20.96], [-0.0, 4.64, 24.06], [2.01, 3.49, 25.32], [0.04, 6.95, 28.1], [0.04, 4.68, 29.47], [0.0, 0.01, 7.19], [0.0, 9.29, 8.46], [0.0, 9.29, 11.26], [0.0, 6.97, 12.53], [-0.0, 9.29, 15.63], [2.01, 8.13, 16.9], [2.01, 8.13, 19.69], [0.0, 9.29, 20.96], [2.01, 8.13, 24.06], [-0.0, 6.97, 25.31], [-1.98, 10.42, 28.11], [2.05, 8.06, 29.44], [2.08, 9.3, 42.99], [0.07, 9.3, 43.21], [0.07, 9.3, 40.96], [2.08, 9.3, 40.98], [2.08, 9.3, 38.86], [0.07, 9.3, 38.83], [0.07, 9.3, 36.67], [2.08, 9.3, 36.74], [2.08, 9.29, 34.6], [0.07, 9.29, 34.57], [0.07, 9.31, 32.56], [2.08, 9.32, 32.4], [0.07, 3.03, 42.99], [2.08, 3.03, 43.21], [2.08, 3.03, 40.96], [0.07, 3.03, 40.98], [0.07, 3.03, 38.86], [2.08, 3.03, 38.83], [2.08, 3.03, 36.67], [0.07, 3.03, 36.73], [0.07, 3.04, 34.59], [2.08, 3.03, 34.57], [2.08, 3.01, 32.56], [0.07, 3.01, 32.37], [2.08, 0.94, 42.99], [0.07, 0.94, 43.21], [0.07, 0.94, 40.96], [2.08, 0.94, 40.98], [2.08, 0.94, 38.86], [0.07, 0.94, 38.83], [0.07, 0.94, 36.68], [2.08, 0.94, 36.75], [2.08, 0.94, 34.62], [0.07, 0.94, 34.58], [0.07, 0.94, 32.58], [2.08, 0.94, 32.46], [0.07, 7.21, 42.99], [2.08, 7.21, 43.21], [2.08, 7.21, 40.96], [0.07, 7.21, 40.98], [0.07, 7.21, 38.86], [2.08, 7.21, 38.83], [2.08, 7.21, 36.65], [0.07, 7.21, 36.72], [0.07, 7.19, 34.56], [2.08, 7.21, 34.53], [2.08, 7.23, 32.48], [0.07, 7.22, 32.34], [2.08, 5.12, 42.99], [0.07, 5.12, 43.21], [0.07, 5.12, 40.96], [2.08, 5.12, 40.98], [2.08, 5.12, 38.86], [0.07, 5.12, 38.83], [0.07, 5.12, 36.65], [2.08, 5.12, 36.72], [2.08, 5.13, 34.55], [0.07, 5.12, 34.53], [0.07, 5.1, 32.45], [2.08, 5.12, 32.34]], "relaxed_positions_A": [[2.02, 3.49, 7.19], [0.0, 2.33, 8.46], [0.0, 2.32, 11.26], [4.02, 0.0, 12.53], [0.0, 2.32, 15.63], [2.01, 1.16, 16.9], [2.01, 1.16, 19.69], [0.0, 2.32, 20.96], [2.01, 1.16, 24.06], [2.01, 10.45, 25.32], [2.07, 3.49, 28.13], [2.03, 1.14, 29.35], [0.0, 6.97, 7.19], [2.02, 5.81, 8.46], [2.01, 5.81, 11.26], [2.01, 3.48, 12.53], [2.01, 5.81, 15.63], [0.0, 4.64, 16.9], [0.0, 4.64, 19.69], [2.01, 5.81, 20.96], [0.0, 4.64, 24.06], [2.01, 3.49, 25.33], [0.04, 6.93, 28.11], [0.05, 4.66, 29.47], [0.0, 0.01, 7.19], [0.0, 9.29, 8.46], [0.0, 9.29, 11.26], [0.0, 6.97, 12.53], [0.0, 9.29, 15.63], [2.01, 8.13, 16.9], [2.01, 8.13, 19.69], [0.0, 9.29, 20.96], [2.01, 8.13, 24.06], [0.0, 6.97, 25.32], [-1.98, 10.38, 28.1], [2.05, 8.04, 29.44], [2.08, 9.3, 43.0], [0.07, 9.3, 43.22], [0.07, 9.3, 40.97], [2.08, 9.3, 40.99], [2.08, 9.3, 38.87], [0.07, 9.3, 38.84], [0.07, 9.3, 36.66], [2.08, 9.3, 36.73], [2.08, 9.29, 34.59], [0.07, 9.29, 34.56], [0.07, 9.31, 32.55], [2.08, 9.32, 32.41], [0.07, 3.03, 43.0], [2.08, 3.03, 43.22], [2.08, 3.03, 40.97], [0.07, 3.03, 40.99], [0.07, 3.03, 38.87], [2.08, 3.03, 38.84], [2.08, 3.03, 36.66], [0.07, 3.03, 36.73], [0.07, 3.04, 34.58], [2.08, 3.04, 34.55], [2.08, 3.02, 32.54], [0.07, 3.01, 32.39], [2.08, 0.94, 43.0], [0.07, 0.94, 43.22], [0.07, 0.94, 40.97], [2.08, 0.94, 40.99], [2.08, 0.94, 38.87], [0.07, 0.94, 38.84], [0.07, 0.94, 36.67], [2.08, 0.94, 36.74], [2.08, 0.94, 34.61], [0.07, 0.94, 34.57], [0.07, 0.94, 32.56], [2.08, 0.94, 32.46], [0.07, 7.21, 43.0], [2.08, 7.21, 43.22], [2.08, 7.21, 40.97], [0.07, 7.21, 40.99], [0.07, 7.21, 38.87], [2.08, 7.21, 38.84], [2.08, 7.21, 36.65], [0.07, 7.21, 36.72], [0.07, 7.2, 34.56], [2.08, 7.21, 34.52], [2.08, 7.23, 32.47], [0.07, 7.22, 32.36], [2.08, 5.12, 43.0], [0.07, 5.12, 43.22], [0.07, 5.12, 40.97], [2.08, 5.12, 40.99], [2.08, 5.12, 38.87], [0.07, 5.12, 38.84], [0.07, 5.12, 36.65], [2.08, 5.12, 36.72], [2.08, 5.13, 34.55], [0.07, 5.12, 34.52], [0.07, 5.11, 32.46], [2.08, 5.11, 32.36]], "largest_force_eV_per_A": 0.032}, "notes_on_the_results": {"warnings": ["The Fermi level has reached r²SCAN's own conduction band, whose carriers hold it back, so the barriers are less sure. The edges are read just behind the relaxed atoms.", "A negative barrier's size isn't reliable, since the edges were corrected after the charge had settled, and the k-mesh misses the band's extremum. It means that there is little or no barrier, and that the other is about the gap."]}, "run_times": ["structure search with the learned potential PET-MAD and D3 (96 atoms): 73 s on 16 vCPUs (Intel Xeon).", "r²SCAN+rVV10 potentials and edges of a bulk crystal in our DFT code (4 atoms): 8 s on 16 vCPUs (Intel Xeon).", "HSE06 band edges of a bulk crystal in our DFT code (4 atoms): 13 s on 16 vCPUs (AMD EPYC).", "r²SCAN+rVV10 relaxation of a slab in our DFT code, 3 runs (36 to 96 atoms): 32 to 266 s each on 16 vCPUs (AMD EPYC).", "r²SCAN+rVV10 single point of a slab in our DFT code, 3 runs (36 to 96 atoms): 30 to 286 s each on 16 vCPUs (AMD EPYC)."]}